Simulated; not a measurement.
{"material": "P-4m2 AlInP₂(112) [zincblende (110)] on F-43m YNiSb(110)", "family": "junctions of semiconductors and insulators", "design": {"substrate": "YNiSb", "film": "AlInP2", "fit": 1}, "method": "One abrupt interface between two stoichiometric slabs in vacuum, at 0 K, with the film strained to the substrate. Indices are on the axes of each space group's standard setting. Each crystal was relaxed beforehand in r²SCAN+rVV10 in VASP. The learned potential PET-MAD ranked its faces and endings, and with D3 chose the arrangement, and but for magnetic metals and some other magnets set the film's thinning and inner displacements and each slab's far face, which DFT holds as they are. r²SCAN+rVV10 in our DFT code (PAW, 480 eV, dipole correction) relaxed up to 6 Å on each side of the interface, and the same atoms of each slab alone, for up to three pairs of endings. The values are those of the pair with the highest work of separation less the cost of its two cuts, which is the potential's less what the bare slabs gain in DFT. Band edges are those of the unstrained bulk crystals in HSE06, plus any spin–orbit shift from r²SCAN in VASP, lined up by the atoms' potentials in each slab's middle, and followed to the interface along any field there.", "check_against_measurements": {"summary": "The valence offsets were compared with published measurements on 103 pairs, whatever face was measured, and the conduction offsets on 40, many of them derived from measured gaps. They were 0.91 and 0.93 eV off (root mean square). Half of the valence offsets were within 0.38 eV, but 19 missed by over 1 eV, and the worst by 3.9 eV. Sorted afterwards, those with a face that is said to be made neutral by a partly filled plane, or with a warning of a field, did no better than predicting no change, and those with a gap of over 6 eV were about 1.2 eV off. The work and the dipole are unchecked. About a fifth of the library was added after this comparison: most of its magnets, ordered alloys and semimetals, every crystal of over 24 atoms, and those with Pr, Nd or a noble gas.", "properties": {"valence offset": {"bar": "missed, with a mean error in a change of 0.92 eV, against a bar of 0.35 and 1.76 for predicting no change", "least_change_taken_as_resolved": "0.95 eV"}, "conduction offset": {"bar": "missed, with a mean error in a change of 0.70 eV, against a bar of 0.35 and 1.42 for predicting no change", "least_change_taken_as_resolved": "0.95 eV"}}}, "known_limit": "Our DFT code often warns that a k-mesh, which is shifted off Γ, lacks the crystal's symmetry. For 107 bulk crystals with that warning, the HSE06 gaps were within 0.1 eV of VASP's. Its effect on the slabs is untested.", "warnings": ["AlInP₂ is a small ordered cell, which stands for a crystal whose mixed atoms are usually disordered. Its gap and band edges may differ from a random one's by a few tenths of an eV.", "Nothing tests how far the two crystals would react in time, or whether this interface could be grown. Other faces, endings or oxygen contents can give very different values."], "substrate": {"formula": "YNiSb", "space_group": "F-43m", "lattice_lengths_A": [6.312, 6.312, 6.312], "face": "(110)", "cells_in_the_ending": 1, "outer_planes_before_relaxing": "YNiSb, YNiSb at 2.2 Å", "on_the_relaxed_bare_face": "each element's outermost atom lies at a depth of 0.0 Å for Sb, 0.1 Å for Y and 0.3 Å for Ni", "hse06_gap_eV": 0.4, "r2scan_rvv10_gap_without_spin_orbit_coupling_eV": 0.4, "spin_orbit_coupling_included": true, "bare_ionisation_energy_eV": 3.8, "bare_electron_affinity_eV": 3.4}, "film": {"formula": "AlInP2", "space_group": "P-4m2", "lattice_lengths_A": [4.0, 4.0, 5.688], "face": "(112)", "cells_in_the_ending": 1, "outer_planes_before_relaxing": "AlInP₂, AlInP₂ at 2.1 Å", "on_the_relaxed_bare_face": "each element's outermost atom lies at a depth of 0.0 Å for P, 0.7 Å for In and 0.8 Å for Al", "note": "The lattice lengths are the unstrained crystal's, and the bare levels the strained film's.", "hse06_gap_eV": 2.19, "r2scan_rvv10_gap_without_spin_orbit_coupling_eV": 1.84, "spin_orbit_coupling_included": true, "bare_ionisation_energy_eV": 5.69, "bare_electron_affinity_eV": 3.5}, "fit": "2 cells of AlInP₂(112) on 3 of YNiSb(110), with [11-1] along [1-1-2], in 84.5 Å² and 162 atoms; the film is strained by −3.4% and −3.6% in the plane and +2.7% along its normal", "values": {"valence_offset_eV": -0.91, "conduction_offset_eV": 0.88, "work_of_separation_J_per_m2": 1.52, "shortest_distance_across_A": 2.29, "interface_dipole_eV": 0.98, "alignment": "straddling (type I), with the lower conduction edge in YNiSb and the higher valence edge in YNiSb"}, "standard_errors": {}, "definitions": {"valence_offset_eV": "The film's valence edge less the substrate's.", "conduction_offset_eV": "The film's conduction edge less the substrate's.", "work_of_separation_J_per_m2": "The energy to part the interface into two relaxed slabs, with the film still strained.", "shortest_distance_across_A": "The shortest distance between an atom of the substrate and one of the film.", "interface_dipole_eV": "How far joining raises the film's levels against the substrate's, from where a common vacuum level puts them."}, "search": ["the learned potential PET-MAD, with D3's dispersion, relaxed 32 placings, and has a work of separation of 1.52 J/m² for this one", "YNiSb ends, before relaxing and in one cell of its face, in YNiSb, YNiSb at 2.2 Å", "AlInP₂ ends, before relaxing and in one cell of its face, in AlInP₂, AlInP₂ at 2.1 Å", "AlInP₂'s indices are on its ordered cell's axes, and its (112) is the (110) face of its parent zincblende"], "other_endings": [], "bonding": "shortest distance across 2.29 Å (P–Ni, the film's atom first); contacts within 1.17 times their covalent radii and 0.7 Å of both atoms' shortest: P–Ni 2.4 per nm² at 2.29–2.33 Å, Al–Ni 1.2 per nm² at 2.42 Å, In–Ni 1.2 per nm² at 2.57 Å, P–Sb 1.2 per nm² at 2.68 Å, P–Y 4.7 per nm² at 2.71–3.02 Å, Al–Sb 2.4 per nm² at 2.93–2.95 Å, In–Sb 2.4 per nm² at 2.97–3.25 Å, In–Y 2.4 per nm² at 3.05–3.13 Å, Al–Y 1.2 per nm² at 3.12 Å", "structure": {"cell_A": [[4.463, 6.312, 0.0], [-8.927, 6.312, 0.0], [0.0, 0.0, 53.76]], "symbols": "Y Ni Sb Y Ni Sb Y Ni Sb Y Ni Sb Y Ni Sb Y Ni Sb Y Ni Sb Y Ni Sb Y Ni Sb Y Ni Sb Y Ni Sb Y Ni Sb Y Ni Sb Y Ni Sb Y Ni Sb Y Ni Sb Y Ni Sb Y Ni Sb Y Ni Sb Y Ni Sb Y Ni Sb Y Ni Sb Y Ni Sb Y Ni Sb Y Ni Sb Y Ni Sb Y Ni Sb Y Ni Sb Y Ni Sb Y Ni Sb P In Al P P In Al P P In Al P P In Al P P In Al P P In Al P P In Al P P In Al P P In Al P P In Al P P In Al P P In Al P P In Al P P In Al P P In Al P P In Al P P In Al P P In Al P", "substrate_atoms": 90, "positions_from_the_learned_potential_A": [[-2.23, 9.51, 7.36], [-4.47, 7.82, 7.55], [-2.23, 6.38, 7.3], [-4.46, 6.31, 9.61], [-2.23, 11.02, 9.6], [-4.47, 9.48, 9.58], [-2.23, 9.47, 11.83], [-4.46, 7.89, 11.83], [-2.23, 6.31, 11.83], [-4.46, 6.31, 14.07], [-6.69, 4.73, 14.07], [-4.46, 9.47, 14.07], [-2.23, 9.47, 16.3], [-4.46, 7.89, 16.3], [-2.23, 6.31, 16.3], [-4.46, 6.31, 18.53], [-6.69, 4.73, 18.53], [-4.46, 9.47, 18.53], [-2.23, 9.47, 20.76], [-4.46, 7.89, 20.76], [-2.23, 6.31, 20.76], [-4.51, 6.32, 23.0], [-2.24, 11.03, 23.02], [-4.44, 9.47, 22.99], [-2.21, 9.49, 25.28], [-4.45, 7.9, 25.25], [-2.25, 6.32, 25.12], [-4.1, 6.43, 27.62], [-6.71, 4.8, 27.64], [-4.63, 9.67, 27.37], [2.23, 3.2, 7.36], [-0.0, 1.51, 7.55], [-6.69, 6.38, 7.3], [-4.46, 12.62, 9.61], [2.23, 4.71, 9.6], [-0.0, 3.17, 9.58], [2.23, 3.16, 11.83], [0.0, 1.58, 11.83], [-6.69, 6.31, 11.83], [0.0, 0.0, 14.07], [2.23, 4.73, 14.07], [0.0, 3.16, 14.07], [-6.69, 9.47, 16.3], [0.0, 1.58, 16.3], [-6.69, 6.31, 16.3], [0.0, 0.0, 18.53], [2.23, 4.73, 18.53], [0.0, 3.16, 18.53], [2.23, 3.16, 20.76], [0.0, 1.58, 20.76], [-6.69, 6.31, 20.76], [-8.9, 6.3, 23.02], [2.26, 4.74, 22.97], [0.01, 3.14, 22.96], [-6.69, 9.44, 25.14], [-0.0, 1.48, 25.34], [-6.68, 6.3, 25.4], [-0.16, 0.13, 27.77], [2.1, 4.76, 27.45], [-0.02, 3.27, 27.17], [-2.23, 3.2, 7.36], [-0.0, 7.82, 7.55], [2.23, 6.38, 7.3], [0.0, 6.31, 9.61], [-2.23, 4.71, 9.6], [-4.47, 3.17, 9.58], [-2.23, 3.16, 11.83], [0.0, 7.89, 11.83], [2.23, 6.31, 11.83], [0.0, 6.31, 14.07], [-2.23, 4.73, 14.07], [-4.46, 3.16, 14.07], [-2.23, 3.16, 16.3], [-0.0, 7.89, 16.3], [2.23, 6.31, 16.3], [0.0, 6.31, 18.53], [-2.23, 4.73, 18.53], [-4.46, 3.16, 18.53], [-2.23, 3.16, 20.76], [-0.0, 7.89, 20.76], [2.23, 6.31, 20.76], [0.02, 6.31, 22.96], [-2.25, 4.76, 22.93], [-0.03, 9.48, 22.95], [-2.25, 3.12, 25.08], [-0.0, 7.92, 25.12], [2.25, 6.29, 25.24], [-0.1, 6.42, 27.31], [-2.18, 4.7, 27.22], [-4.33, 3.19, 27.44], [-3.05, 8.67, 46.46], [-0.71, 4.51, 45.72], [-2.83, 10.82, 45.69], [-5.21, 5.26, 46.26], [0.24, 8.7, 44.14], [-2.13, 7.92, 44.19], [-4.32, 4.72, 44.13], [-2.12, 5.44, 43.91], [-5.36, 5.54, 42.14], [1.22, 7.88, 41.97], [-0.95, 4.71, 41.98], [-3.18, 8.55, 41.94], [-2.03, 5.55, 40.06], [-4.38, 4.75, 39.95], [-2.09, 7.87, 39.95], [0.12, 8.58, 39.85], [-3.15, 8.7, 38.0], [-1.04, 4.74, 37.89], [1.25, 7.86, 37.89], [-5.46, 5.41, 37.79], [0.19, 8.69, 35.94], [-2.16, 7.89, 35.83], [-4.34, 4.7, 35.83], [-2.12, 5.4, 35.73], [-5.42, 5.54, 33.85], [1.21, 7.97, 33.78], [-0.95, 4.6, 33.85], [-3.23, 8.57, 33.69], [-2.07, 5.38, 31.98], [-4.51, 4.81, 31.6], [-2.02, 7.68, 31.87], [0.12, 8.61, 31.61], [-2.84, 8.1, 29.79], [-1.36, 4.91, 29.65], [1.29, 8.01, 29.64], [-5.87, 5.7, 29.54], [1.41, 5.51, 46.46], [-5.18, 7.66, 45.72], [1.63, 7.66, 45.69], [-0.75, 2.1, 46.26], [-4.22, 11.86, 44.14], [2.34, 4.77, 44.19], [0.14, 1.56, 44.13], [-6.58, 8.6, 43.91], [-0.9, 2.38, 42.14], [-3.25, 11.04, 41.97], [-5.42, 7.87, 41.98], [1.28, 5.4, 41.94], [-6.49, 8.7, 40.06], [0.08, 1.59, 39.95], [2.37, 4.72, 39.95], [-4.34, 11.73, 39.85], [1.31, 5.54, 38.0], [-5.5, 7.9, 37.89], [-3.22, 11.02, 37.89], [-1.0, 2.26, 37.79], [-4.27, 11.84, 35.94], [2.3, 4.73, 35.83], [0.12, 1.54, 35.83], [-6.58, 8.56, 35.73], [-0.85, 2.27, 33.84], [-3.32, 11.06, 33.74], [-5.44, 7.86, 33.8], [1.2, 5.48, 33.66], [-6.55, 8.85, 31.94], [0.18, 1.46, 31.65], [2.22, 4.85, 31.62], [-4.4, 11.58, 31.46], [1.41, 5.62, 29.48], [-5.39, 8.2, 29.9], [-3.12, 10.4, 29.76], [-0.88, 2.3, 29.52]], "relaxed_positions_A": [[-2.23, 9.51, 7.36], [-4.47, 7.82, 7.55], [-2.23, 6.38, 7.3], [-4.46, 6.31, 9.61], [-2.23, 11.02, 9.6], [-4.47, 9.48, 9.58], [-2.23, 9.47, 11.83], [-4.46, 7.89, 11.83], [-2.23, 6.31, 11.83], [-4.46, 6.31, 14.07], [-6.69, 4.73, 14.07], [-4.46, 9.47, 14.07], [-2.23, 9.47, 16.3], [-4.46, 7.89, 16.3], [-2.23, 6.31, 16.3], [-4.46, 6.31, 18.53], [-6.69, 4.73, 18.53], [-4.46, 9.47, 18.53], [-2.23, 9.47, 20.76], [-4.46, 7.89, 20.76], [-2.23, 6.31, 20.76], [-4.5, 6.32, 23.02], [-2.24, 11.03, 23.02], [-4.44, 9.46, 23.0], [-2.21, 9.49, 25.3], [-4.45, 7.9, 25.26], [-2.25, 6.32, 25.14], [-4.1, 6.42, 27.64], [-6.73, 4.79, 27.64], [-4.66, 9.65, 27.38], [2.23, 3.2, 7.36], [-0.0, 1.51, 7.55], [-6.69, 6.38, 7.3], [-4.46, 12.62, 9.61], [2.23, 4.71, 9.6], [-0.0, 3.17, 9.58], [2.23, 3.16, 11.83], [0.0, 1.58, 11.83], [-6.69, 6.31, 11.83], [0.0, 0.0, 14.07], [2.23, 4.73, 14.07], [0.0, 3.16, 14.07], [-6.69, 9.47, 16.3], [0.0, 1.58, 16.3], [-6.69, 6.31, 16.3], [0.0, 0.0, 18.53], [2.23, 4.73, 18.53], [0.0, 3.16, 18.53], [2.23, 3.16, 20.76], [0.0, 1.58, 20.76], [-6.69, 6.31, 20.76], [-8.9, 6.3, 23.02], [2.25, 4.74, 22.97], [0.01, 3.15, 22.96], [-6.69, 9.43, 25.14], [0.0, 1.51, 25.31], [-6.68, 6.31, 25.41], [-0.16, 0.11, 27.73], [2.08, 4.79, 27.43], [-0.02, 3.28, 27.18], [-2.23, 3.2, 7.36], [-0.0, 7.82, 7.55], [2.23, 6.38, 7.3], [0.0, 6.31, 9.61], [-2.23, 4.71, 9.6], [-4.47, 3.17, 9.58], [-2.23, 3.16, 11.83], [0.0, 7.89, 11.83], [2.23, 6.31, 11.83], [0.0, 6.31, 14.07], [-2.23, 4.73, 14.07], [-4.46, 3.16, 14.07], [-2.23, 3.16, 16.3], [0.0, 7.89, 16.3], [2.23, 6.31, 16.3], [0.0, 6.31, 18.53], [-2.23, 4.73, 18.53], [-4.46, 3.16, 18.53], [-2.23, 3.16, 20.76], [0.0, 7.89, 20.76], [2.23, 6.31, 20.76], [0.01, 6.32, 22.97], [-2.24, 4.76, 22.93], [-0.04, 9.48, 22.96], [-2.26, 3.11, 25.08], [-0.02, 7.92, 25.13], [2.23, 6.29, 25.23], [-0.09, 6.44, 27.34], [-2.16, 4.71, 27.21], [-4.31, 3.2, 27.42], [-3.05, 8.67, 46.49], [-0.71, 4.51, 45.74], [-2.83, 10.81, 45.72], [-5.2, 5.26, 46.28], [0.24, 8.7, 44.17], [-2.12, 7.92, 44.22], [-4.32, 4.71, 44.16], [-2.11, 5.44, 43.93], [-5.36, 5.54, 42.16], [1.22, 7.88, 42.0], [-0.95, 4.71, 42.0], [-3.18, 8.55, 41.97], [-2.02, 5.55, 40.08], [-4.37, 4.75, 39.98], [-2.09, 7.87, 39.97], [0.13, 8.57, 39.87], [-3.14, 8.69, 38.02], [-1.03, 4.74, 37.92], [1.25, 7.86, 37.91], [-5.46, 5.41, 37.81], [0.2, 8.69, 35.96], [-2.15, 7.88, 35.86], [-4.33, 4.7, 35.85], [-2.12, 5.4, 35.75], [-5.42, 5.54, 33.86], [1.23, 7.97, 33.8], [-0.95, 4.59, 33.86], [-3.21, 8.56, 33.71], [-2.07, 5.37, 31.98], [-4.51, 4.82, 31.6], [-2.0, 7.68, 31.88], [0.14, 8.63, 31.63], [-2.81, 8.11, 29.79], [-1.37, 4.91, 29.64], [1.3, 8.01, 29.66], [-5.89, 5.71, 29.56], [1.41, 5.51, 46.49], [-5.17, 7.66, 45.74], [1.64, 7.66, 45.72], [-0.74, 2.1, 46.28], [-4.22, 11.85, 44.17], [2.34, 4.77, 44.22], [0.14, 1.56, 44.16], [-6.57, 8.6, 43.93], [-0.89, 2.38, 42.16], [-3.24, 11.04, 42.0], [-5.41, 7.87, 42.0], [1.28, 5.39, 41.97], [-6.49, 8.7, 40.08], [0.09, 1.59, 39.98], [2.37, 4.72, 39.97], [-4.34, 11.73, 39.87], [1.32, 5.54, 38.02], [-5.5, 7.89, 37.92], [-3.21, 11.02, 37.91], [-0.99, 2.25, 37.81], [-4.27, 11.84, 35.96], [2.31, 4.73, 35.86], [0.13, 1.54, 35.85], [-6.58, 8.56, 35.75], [-0.83, 2.27, 33.85], [-3.31, 11.05, 33.76], [-5.43, 7.87, 33.81], [1.2, 5.48, 33.69], [-6.54, 8.85, 31.94], [0.19, 1.44, 31.65], [2.2, 4.86, 31.63], [-4.41, 11.57, 31.5], [1.39, 5.61, 29.49], [-5.37, 8.21, 29.88], [-3.13, 10.42, 29.79], [-0.87, 2.28, 29.51]], "largest_force_eV_per_A": 0.045}, "run_times": ["structure search with the learned potential PET-MAD and D3 (162 atoms): 300 s on 16 vCPUs (AMD EPYC).", "r²SCAN+rVV10 potentials and edges of a bulk crystal in our DFT code, 2 runs (3 to 4 atoms): 5 to 7 s each on 16 vCPUs (AMD EPYC, Intel Xeon).", "HSE06 band edges of a bulk crystal in our DFT code, 2 runs (3 to 4 atoms): 7 s each on 16 vCPUs (AMD EPYC).", "r²SCAN+rVV10 relaxation of a slab in our DFT code, 3 runs (72 to 162 atoms): 58 to 522 s each on 16 vCPUs (AMD EPYC, Intel Xeon).", "r²SCAN+rVV10 single point of a slab in our DFT code, 3 runs (72 to 162 atoms): 48 to 326 s each on 16 vCPUs (AMD EPYC, Intel Xeon)."]}